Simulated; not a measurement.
{"series": "The 180° wall on (010), with the tetragonal pattern kept and the polar layers in register, moving so that each oxygen stays within its own tetrahedron of cations, with Al in place of a cation paired with a vacancy of O, with a charge of +1, at (0, 0, 0) and (−0.25, −0.25, 0.25) of the non-polar parent's cell, in a supercell of 216 sites", "what_changes": "the crystal", "about": "These values are gathered from the members' own records, and the series may have further members that aren't given here. A pair of members is compared in the methods that have both. The methods disagree on it if two put it in opposite orders, each by more than any stated margin, and it's otherwise too close to tell if one is within that margin. Signs are counted likewise. A percentage is null where the mean size is within the margin. Agreement between methods doesn't show that they're right.", "quantities": [{"quantity": "the defect's binding energy to the wall, in eV", "methods_and_checks": ["Plane-wave PAW DFT at 0 K in the DFT code. The structures are r²SCAN+rVV10's, and the other methods are single points on those, scaled to their own lattices. No measured binding energy was found. In cells of 1.5 to 2.25 times the area, those of 54 cases in wurtzites changed on average by 7% of their mean size (one more took another form), three in PbTiO₃ by 27% and nine in HfO₂ by 23%."], "members": [{"member": "HfO₂", "note": "At 3 of its places the flat wall was no minimum, and all or part of it moved with no barrier. At its lowest place the wall is partway through a step. Holding it there costs more for a larger area, so the binding depends on the defects' spacing.", "r²SCAN+rVV10": 1.248, "r²SCAN": 1.086, "PBEsol": 1.143, "LDA": 1.298, "HSE06": 1.059}, {"member": "Hf₀.₅Zr₀.₅O₂ (ordered, in planes that alternate along c)", "note": "The defect's own distortion blurs where the wall lies, so the wall's places are only numbered, as the bands join them. A wall can slide as it relaxes, and several starts can end as one, so the numbered places needn't be those where it was put, nor evenly spaced.", "r²SCAN+rVV10": 1.15, "r²SCAN": 1.083, "PBEsol": 1.086, "LDA": 1.221, "HSE06": 1.11}], "agreement": {"margin": 0.02, "all methods": {"on_each_member's_sign": {"agree": 2, "disagree": 0}, "on_each_pair's_order": {"agree": 0, "disagree": 1}}, "r²SCAN against r²SCAN+rVV10": {"on_each_member's_sign": {"agree": 2, "disagree": 0}, "on_each_pair's_order": {"agree": 0, "disagree": 0, "too_close_to_tell": 1}, "mean_difference": -0.114, "mean_absolute_difference_as_percent_of_the_mean_size": 9.5, "mean_absolute_difference_in_changes_between_members_as_percent_of_their_mean_size": 96.9}, "PBEsol against r²SCAN+rVV10": {"on_each_member's_sign": {"agree": 2, "disagree": 0}, "on_each_pair's_order": {"agree": 1, "disagree": 0}, "mean_difference": -0.0845, "mean_absolute_difference_as_percent_of_the_mean_size": 7.0, "mean_absolute_difference_in_changes_between_members_as_percent_of_their_mean_size": 41.8}, "LDA against r²SCAN+rVV10": {"on_each_member's_sign": {"agree": 2, "disagree": 0}, "on_each_pair's_order": {"agree": 1, "disagree": 0}, "mean_difference": 0.0605, "mean_absolute_difference_as_percent_of_the_mean_size": 5.0, "mean_absolute_difference_in_changes_between_members_as_percent_of_their_mean_size": 21.4}, "HSE06 against r²SCAN+rVV10": {"on_each_member's_sign": {"agree": 2, "disagree": 0}, "on_each_pair's_order": {"agree": 0, "disagree": 1}, "mean_difference": -0.114, "mean_absolute_difference_as_percent_of_the_mean_size": 9.5, "mean_absolute_difference_in_changes_between_members_as_percent_of_their_mean_size": 152.0}}}, {"quantity": "the highest climb to pass the defect, in the harder direction, less the clean wall's barrier, in eV", "methods_and_checks": ["Plane-wave PAW DFT at 0 K in the DFT code. The structures are r²SCAN+rVV10's, and the other methods are single points on those, scaled to their own lattices. These barriers are for a periodic cell, and none has been checked against a measurement. In AlN eight defects' effects on one changed by 100% of their mean size, on average, in a cell of twice the area."], "members": [{"member": "HfO₂", "note": "At 3 of its places the flat wall was no minimum, and all or part of it moved with no barrier. At its lowest place the wall is partway through a step. Holding it there costs more for a larger area, so the binding depends on the defects' spacing. Switching carries one part of the defect along, and a wall that leaves it behind wasn't calculated. The LDA's value may leave out a well halfway through the step.", "r²SCAN+rVV10": 1.303, "r²SCAN": 1.227, "PBEsol": 1.178, "LDA": 1.335, "HSE06": 1.244}, {"member": "Hf₀.₅Zr₀.₅O₂ (ordered, in planes that alternate along c)", "note": "The defect's own distortion blurs where the wall lies, so the wall's places are only numbered, as the bands join them. A wall can slide as it relaxes, and several starts can end as one, so the numbered places needn't be those where it was put, nor evenly spaced. The wall rested on only one side of the defect, so no band passes it, and the highest climb is only an estimate from the clean barrier. Switching carries one part of the defect along, and a wall that leaves it behind wasn't calculated. The LDA's value may leave out a well halfway through the step.", "r²SCAN+rVV10": 1.289, "r²SCAN": 1.216, "PBEsol": 1.159, "LDA": 1.299, "HSE06": 1.202}], "agreement": {"margin": 0.02, "all methods": {"on_each_member's_sign": {"agree": 2, "disagree": 0}, "on_each_pair's_order": {"agree": 0, "disagree": 0, "too_close_to_tell": 1}}, "r²SCAN against r²SCAN+rVV10": {"on_each_member's_sign": {"agree": 2, "disagree": 0}, "on_each_pair's_order": {"agree": 0, "disagree": 0, "too_close_to_tell": 1}, "mean_difference": -0.0745, "mean_absolute_difference_as_percent_of_the_mean_size": 5.7, "mean_absolute_difference_in_changes_between_members_as_percent_of_their_mean_size": null}, "PBEsol against r²SCAN+rVV10": {"on_each_member's_sign": {"agree": 2, "disagree": 0}, "on_each_pair's_order": {"agree": 0, "disagree": 0, "too_close_to_tell": 1}, "mean_difference": -0.127, "mean_absolute_difference_as_percent_of_the_mean_size": 9.8, "mean_absolute_difference_in_changes_between_members_as_percent_of_their_mean_size": null}, "LDA against r²SCAN+rVV10": {"on_each_member's_sign": {"agree": 2, "disagree": 0}, "on_each_pair's_order": {"agree": 0, "disagree": 0, "too_close_to_tell": 1}, "mean_difference": 0.021, "mean_absolute_difference_as_percent_of_the_mean_size": 1.6, "mean_absolute_difference_in_changes_between_members_as_percent_of_their_mean_size": null}, "HSE06 against r²SCAN+rVV10": {"on_each_member's_sign": {"agree": 2, "disagree": 0}, "on_each_pair's_order": {"agree": 0, "disagree": 0, "too_close_to_tell": 1}, "mean_difference": -0.073, "mean_absolute_difference_as_percent_of_the_mean_size": 5.6, "mean_absolute_difference_in_changes_between_members_as_percent_of_their_mean_size": null}}}]}